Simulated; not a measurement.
{"material": "amorphous As₂₂S₆₃.₂Te₁₄.₈", "family": "chalcogenide glasses", "design": {"Ge": 0, "As": 22, "Sb": 0, "Si": 0, "Ga": 0, "chalcogens": {"S": 81, "Te": 19}}, "nominal_atomic_percent": {"As": 22, "S": 63.18, "Te": 14.82}, "method": "One small cell of this glass, which a learned potential quenched from the melt. r²SCAN-D3 in the DFT code relaxed the atoms without spin, in a cell whose volume the potential had set, and HSE06 was run on the result. A gap lies between a cell's highest filled and lowest empty levels at Γ. The gap without tail states leaves about four orbitals per hundred atoms out of each band. The formation energy is from the elements' crystals, with no correction. The quench is many orders of magnitude faster than any real melt's, and the glass has no hydrogen or pores, so a deposited film may be denser or lighter. This composition may crystallise or unmix when it is really melted. In tests r²SCAN-D3 lowered the potential's resting cells by 20 to 75 meV/atom, so the potential's structures are approximate.", "check_against_measurements": "None of these values has been checked against measurements.", "atoms_in_the_cell": {"As": 18, "S": 51, "Te": 12}, "shows_crystalline_order": false, "formation_energy_ev_per_atom": 0.006, "r2scan_gap_ev": 1.069, "r2scan_gap_without_tail_states_ev": 1.748, "hse06_gap_ev": 1.523, "hse06_gap_without_tail_states_ev": 2.342, "relaxation": {"converged": true, "steps": 26, "energy_change_ev": -3.213, "largest_force_left_ev_per_angstrom": 0.043}, "structure_from_the_learned_potential": {"cubic_cell_side_angstrom": 13.172, "positions_angstrom": {"As": [[1.026, 2.758, 10.722], [3.564, 5.753, 0.98], [12.312, 5.083, 4.829], [2.141, 1.154, 0.489], [8.48, 12.046, 6.987], [10.316, 4.074, 7.756], [0.099, 11.623, 8.135], [11.085, 12.176, 0.725], [3.876, 7.851, 11.455], [10.43, 10.939, 9.812], [6.245, 7.998, 1.173], [10.048, 11.748, 3.861], [9.363, 6.929, 1.83], [5.078, 5.535, 9.102], [1.782, 12.858, 5.801], [5.557, 13.154, 0.368], [7.102, 5.91, 11.557], [0.07, 5.004, 8.425]], "S": [[1.966, 5.182, 2.494], [8.328, 2.964, 3.354], [6.086, 10.958, 13.135], [1.678, 0.09, 8.053], [8.825, 8.501, 3.427], [10.337, 4.218, 5.473], [11.476, 12.767, 8.938], [11.005, 0.666, 3.781], [12.48, 1.856, 11.935], [1.759, 11.59, 2.862], [9.895, 7.447, 11.674], [2.943, 2.623, 4.98], [5.284, 4.609, 11.189], [6.174, 7.829, 6.505], [10.725, 9.566, 8.0], [6.272, 11.675, 7.447], [2.235, 6.866, 12.689], [12.234, 10.332, 11.071], [11.205, 6.071, 8.29], [2.802, 4.281, 6.202], [6.92, 6.848, 9.542], [12.293, 2.978, 8.036], [0.443, 0.201, 12.408], [8.099, 12.422, 4.798], [8.922, 9.785, 7.014], [2.683, 3.603, 8.093], [6.551, 4.165, 6.202], [11.656, 7.284, 4.59], [12.944, 11.798, 5.9], [4.265, 7.558, 2.174], [7.269, 6.032, 1.638], [12.116, 10.386, 1.786], [12.059, 0.654, 2.037], [0.92, 10.528, 1.295], [9.34, 8.523, 0.159], [0.181, 4.859, 10.695], [11.676, 4.294, 2.814], [5.079, 12.999, 2.599], [7.546, 1.671, 9.0], [2.676, 9.742, 11.234], [1.091, 1.738, 5.041], [2.52, 3.05, 12.435], [6.949, 9.194, 3.013], [3.518, 12.918, 12.581], [9.137, 11.847, 1.792], [9.845, 3.864, 0.187], [7.907, 1.913, 10.977], [4.383, 7.613, 5.569], [0.312, 8.215, 4.531], [3.332, 6.971, 9.435], [3.238, 9.137, 6.308]], "Te": [[6.531, 11.034, 10.779], [4.067, 10.816, 2.78], [5.171, 0.399, 6.379], [5.088, 1.956, 8.684], [6.028, 3.15, 4.048], [13.149, 5.186, 1.135], [12.266, 7.942, 11.29], [4.025, 10.807, 9.547], [7.711, 6.171, 5.541], [1.088, 8.12, 6.827], [8.2, 2.289, 1.051], [9.229, 3.971, 11.031]]}}, "structure_relaxed_by_dft": {"cubic_cell_side_angstrom": 13.172, "positions_angstrom": {"As": [[0.581, 2.593, 10.696], [3.635, 5.604, 0.918], [11.925, 4.973, 4.84], [2.592, 1.597, 0.295], [8.386, 11.824, 6.949], [9.591, 4.405, 7.411], [0.163, 11.571, 8.267], [11.367, 12.122, 0.827], [3.966, 7.667, 11.49], [10.641, 10.986, 10.097], [6.289, 7.646, 1.381], [10.207, 11.745, 3.924], [9.635, 7.101, 1.64], [5.034, 5.593, 8.922], [1.562, 13.14, 5.922], [5.683, 0.001, 0.328], [6.971, 5.767, 11.501], [12.68, 4.628, 8.216]], "S": [[2.04, 4.757, 2.246], [7.721, 2.343, 2.938], [6.245, 11.014, 13.17], [1.826, 13.098, 8.19], [9.061, 8.498, 3.336], [9.76, 4.463, 5.101], [11.746, 12.802, 9.407], [10.616, 0.801, 3.706], [12.543, 1.901, 12.491], [1.864, 11.639, 3.005], [9.845, 7.654, 11.435], [2.447, 2.887, 5.141], [5.264, 4.455, 10.971], [5.667, 7.832, 6.948], [10.701, 9.719, 8.158], [6.132, 11.727, 7.193], [2.336, 7.067, 12.952], [12.452, 10.196, 11.224], [10.974, 6.131, 8.042], [2.825, 4.172, 6.694], [6.873, 6.869, 9.557], [11.201, 2.901, 7.922], [0.718, 0.405, 12.801], [8.099, 11.726, 4.706], [8.695, 9.658, 7.707], [3.13, 3.1, 8.407], [6.451, 4.418, 5.735], [11.666, 7.215, 4.521], [12.831, 11.933, 6.089], [4.496, 6.965, 2.566], [7.711, 5.941, 1.797], [12.438, 10.222, 1.681], [12.186, 0.457, 2.446], [1.21, 10.522, 1.296], [9.234, 8.63, 13.125], [12.845, 4.657, 10.526], [11.876, 4.108, 2.69], [5.174, 13.142, 2.533], [8.255, 1.591, 8.558], [3.189, 9.78, 11.416], [0.613, 2.0, 5.486], [2.4, 3.233, 11.943], [7.169, 9.192, 2.855], [3.714, 13.119, 12.397], [9.437, 11.647, 1.762], [9.872, 3.817, 13.101], [8.735, 1.8, 10.484], [4.182, 8.223, 5.487], [0.443, 7.758, 4.54], [3.237, 6.892, 9.512], [2.788, 9.426, 6.357]], "Te": [[6.96, 10.945, 10.908], [4.158, 11.085, 3.258], [5.573, 0.748, 6.26], [5.641, 2.215, 8.575], [5.692, 3.531, 3.649], [13.095, 5.586, 1.313], [12.276, 7.796, 11.251], [4.481, 10.659, 9.608], [7.315, 6.695, 5.622], [0.944, 8.014, 6.95], [7.859, 2.336, 0.58], [9.226, 4.237, 10.875]]}}, "run_times": ["a learned potential's quench at 0.5 K/ps in LAMMPS, 4 melts to a run, 4 runs (399 to 401 atoms): 7,306 to 7,444 s each on 4 vCPUs (AMD EPYC).", "a learned potential's quench of 6 small cells in LAMMPS (81 atoms): 334 s on 4 vCPUs (AMD EPYC).", "r²SCAN-D3 relaxation, 6 runs (81 to 82 atoms): 186 to 415 s each on 16 vCPUs (AMD EPYC).", "r²SCAN-D3 single point, 6 runs (81 to 82 atoms): 7 to 31 s each on 16 vCPUs (AMD EPYC, Intel Xeon).", "HSE06 single point, 6 runs (81 to 82 atoms): 17 to 54 s each on 16 vCPUs (AMD EPYC, Intel Xeon)."]}